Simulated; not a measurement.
{"series": "Substitutional Zr at the 1/2⟨111⟩ screw dislocation in bcc elements", "what_changes": "the host", "about": "These values are gathered from the members' own records, and the series may have further members that aren't given here. A pair of members is compared in the methods that have both. The methods disagree on it if two put it in opposite orders, each by more than any stated margin, and it's otherwise too close to tell if one is within that margin. Signs are counted likewise. A percentage is null where the mean size is within the margin. Agreement between methods doesn't show that they're right.", "quantities": [{"quantity": "the binding energy at the best place found, in eV (positive for attraction)", "methods_and_checks": ["Plane-wave PAW DFT, on periodic arrays of dislocations 1 to 4 nm apart. PBEsol relaxed the structures, or RPBE those of Fe, Co and Ni, and the other methods are single points. This kind of calculation narrowly missed its check against measurements. r²SCAN gave 9 of 13 bindings within a factor of 1.5 (median error 18%), while H in Al, N in Fe, O in Ta and Ag in Al were 36 to 70% too weak. Differences between like cases had 13 of 16 signs right, but a median error of 53%, where 50% was allowed. That covers only the hosts Al, Fe, Ni, Cu, Ag, Ta and W."], "members": [{"member": "Mo", "PBEsol": 0.12, "RPBE": 0.15}, {"member": "Ta", "PBEsol": 0.24, "r²SCAN": 0.23, "RPBE": 0.2}, {"member": "W", "PBEsol": 0.12, "RPBE": 0.13}]}]}